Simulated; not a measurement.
{"property": "how strain changes a point defect's energies", "host": "hexagonal La2O3", "formula": "La2O3", "defect": "Zr on a site of La paired with a vacancy of La", "symbol": "Zr_La–v_La", "method": "Plane-wave PAW DFT, in a supercell of 120 sites with one k-point away from Γ, Gaussian smearing of 0.01 eV and no symmetry, at 0 K and without vibrations, dispersion or spin–orbit coupling. Each charge starts from its own lowest site, structure and spin, which a search of many sites, rebonded shapes and random moves had found in r²SCAN and HSE06, without strain and with an older build. HSE06 relaxed the atoms to 0.005 eV/Å without strain, and to 0.01 at each strain of the series. DD-r²SCAN and r²SCAN each moved the atoms again, without strain. Each method has its own lattice and elastic constants, and its cutoff's middle is 510 eV in HSE06, 570 eV in DD-r²SCAN and 570 eV in r²SCAN. DD-r²SCAN is a dielectric-dependent global hybrid on r²SCAN, whose 22.5% of exact exchange is the inverse of r²SCAN's optical permittivity. Each relaxed cell was searched for lower electronic states, with an open shell's net spin held. A strained one starts from the unstrained structure and magnetic order, so another form may come lower under strain. Dipoles come from the stress less the perfect supercell's, averaged over the defect's own symmetry. Charged formation energies have Kumagai and Oba's correction, with r²SCAN's static permittivity and its slope in the strain. Their dipoles take the band edge's own slope, in place of the program's estimated offset.", "known_error": "Against measurements, and as a share of their mean size, HSE06 missed the volumes of 12 dopants in Si, Ge, GaAs and diamond by 20% on average, the pressure shifts of 16 levels in Si, Ge, GaAs and InP by 19%, and the traceless dipoles of 6 defects in Si and diamond by 26%, with every clear sign right. Most of those levels' shifts are largely the band's own. No other host was checked, and so no oxide or nitride.", "definitions": "Strain and stress are positive in tension. The conventional cell's a lies along x and its b in the plane of x and y, and tensors are listed as xx, yy, zz, yz, xz and xy. The elastic dipole is minus the formation energy's slope in the strain, with the atoms' chemical potentials fixed. The relaxation volume is that energy's slope in the pressure, where 1 Å³ is 6.24 meV/GPa. It's the crystal's change of volume at a fixed number of sites. An atom's listed neighbours are only its nearest, and may leave out bonds that are over about a tenth longer. So these volumes and the series leave out the new site that a vacancy's atom may take elsewhere, which its formation volume and enthalpy would include. A charged defect's values depend on where its electrons go, and have the Fermi level tied to the valence band's top unless they name the conduction band. Where a strain splits either edge, dipoles and slopes take its mean, while the series takes the highest valence state and the lowest conduction one. In this host two valleys of the valence band's top are nearly level, so its slope is a blend of theirs. Under biaxial strain the crystal is a film on the named plane with a free face, and under uniaxial stress a bar along the named direction with free sides, both by linear elasticity. Slopes are for the printed orientation under each equivalent plane or direction. The series takes at each sign the one that lowers the energy most, as if the defect could turn. Each charge is oriented and turned by itself, so the difference of two charges' printed slopes needn't be a level's. The values hold only for the printed form and its copies under the host's symmetry. Any form on an unlike site or along an unlike bond wasn't strained, though it can lie close in energy and have slopes of the other sign.", "notes": ["By the search it can also take the charge -4, 0 and +1, at which it wasn't strained.", "All the methods share a supercell and k-point that needn't have the host's symmetry. Where an unpaired electron has nearly equal orbitals to choose from, that can pick one or turn the dipole.", "In HSE06 the correction for the charge's images gives +4 Å³ of the relaxation volume of the charge -3, which is less sure for that."], "host_crystal": {"space_group": "P-3m1", "a_b_c_Å": {"HSE06": [3.919, 3.919, 6.139], "DD-r²SCAN": [3.923, 3.923, 6.111], "r²SCAN": [3.935, 3.935, 6.127]}, "volume_per_atom_Å3": {"HSE06": 16.33, "DD-r²SCAN": 16.29, "r²SCAN": 16.43}, "bulk_modulus_GPa": {"HSE06": 117, "DD-r²SCAN": 121, "r²SCAN": 116}, "elastic_constants_in_HSE06_GPa": {"C11": 215, "C12": 127, "C13": 83, "C14": 35, "C24": -35, "C33": 138, "C44": 63, "C56": 35, "C66": 44}, "band_gap_eV": {"HSE06": 5.28, "DD-r²SCAN": 6.05, "r²SCAN": 4.23}, "gap_under_pressure_meV_per_GPa": {"HSE06": 5.2, "DD-r²SCAN": 3.0, "r²SCAN": 1.8}, "dipole_to_add_per_unit_charge_for_the_conduction_band_in_HSE06_eV": [3.6, 3.6, -1.3, 0.0, 0.0, 0.0]}, "states": [{"charge": -2, "net_spin_μB": 0, "structure_in_HSE06": {"point_group_within_0.1_Å": "1", "in_words": "One Zr has 5 O at 1.99 to 2.16 Å, and lies 0.33 Å from a site of La, which in the perfect crystal has 7 neighbours at a mean 2.53 Å. A site of La, which in the perfect crystal has 7 neighbours at a mean 2.53 Å, is empty, with 3 O at 2.47 to 2.69 Å, 2 O at 3.01 to 3.05 Å and 2 O at 3.21 to 3.33 Å from its middle. The host's other largest moves are O by 0.90 Å, O by 0.89 Å, O by 0.42 Å and O by 0.40 Å.", "nearest_atoms_Å": ["Zr 0.91 1.68 -0.15", "O 1.23 -0.23 -0.59", "O 2.69 2.70 -0.32", "O -0.26 1.17 1.47", "O -0.74 2.86 -0.61", "O 0.98 1.76 -2.31", "O -0.92 -4.03 -0.62", "O -2.99 -0.40 -0.57", "O 1.34 -2.89 1.73", "O -3.15 -2.89 1.82", "O -0.92 -1.62 -3.19", "O -0.90 0.96 -4.63"]}, "Bader_charges_and_volumes_in_HSE06": "Zr +2.61 e and 11.4 Å³; the perfect host's La +2.13 e and 18.6 Å³; the perfect host's O -1.42 e and 14.8 Å³", "elastic_dipole_eV": {"HSE06": [3.6, 4.6, 1.9, 0.0, 2.5, 1.2], "DD-r²SCAN": [1.6, 2.8, -0.1, 0.0, 2.4, 1.3], "r²SCAN": [2.5, 3.7, -1.2, 0.1, 2.3, 1.2]}, "relaxation_volume_Å3": {"HSE06": 3.8, "DD-r²SCAN": 0.9, "r²SCAN": 0.5}, "relaxation_volume_with_the_Fermi_level_at_the_conduction_band_Å3": {"HSE06": 2.1, "DD-r²SCAN": 0.0, "r²SCAN": -0.1}, "slopes_of_the_formation_energy": {"meV_per_%_of_biaxial_strain": {"(0 0 1)": {"HSE06": -58, "DD-r²SCAN": -45, "r²SCAN": -77}}, "meV_per_%_of_strain_under_uniaxial_stress": {"[1 0 0]": {"HSE06": -1, "DD-r²SCAN": 1, "r²SCAN": -4}, "[1 1 0]": {"HSE06": -11, "DD-r²SCAN": -15, "r²SCAN": -21}, "[0 1 0]": {"HSE06": -17, "DD-r²SCAN": -12, "r²SCAN": -19}}}}, {"charge": -3, "net_spin_μB": 1, "structure_in_HSE06": {"point_group_within_0.04_Å": "1", "in_words": "One Zr has 5 O at 1.99 to 2.17 Å, and lies 0.35 Å from a site of La, which in the perfect crystal has 7 neighbours at a mean 2.53 Å. A site of La, which in the perfect crystal has 7 neighbours at a mean 2.53 Å, is empty, with 3 O at 2.46 to 2.67 Å and 4 O at 3.01 to 3.33 Å from its middle. The host's other largest moves are O by 0.89 Å, O by 0.87 Å, O by 0.46 Å and O by 0.42 Å.", "nearest_atoms_Å": ["Zr 0.90 1.68 -0.15", "O 1.22 -0.23 -0.61", "O 2.66 2.68 -0.27", "O -0.28 1.16 1.47", "O -0.74 2.87 -0.61", "O 1.02 1.79 -2.31", "O -0.90 -4.02 -0.61", "O -3.01 -0.40 -0.54", "O 1.37 -2.87 1.74", "O -3.13 -2.90 1.84", "O -0.89 -1.60 -3.18", "O -0.88 0.97 -4.62"]}, "elastic_dipole_eV": {"HSE06": [8.3, 9.6, 2.6, 0.1, 2.1, 0.4], "DD-r²SCAN": [6.5, 8.0, 0.5, 0.1, 2.1, 0.4], "r²SCAN": [7.6, 9.1, -1.2, 0.2, 2.0, 0.4]}, "relaxation_volume_Å3": {"HSE06": 6.9, "DD-r²SCAN": 3.9, "r²SCAN": 3.2}, "relaxation_volume_with_the_Fermi_level_at_the_conduction_band_Å3": {"HSE06": 4.4, "DD-r²SCAN": 2.5, "r²SCAN": 2.3}, "slopes_of_the_formation_energy": {"meV_per_%_of_biaxial_strain": {"(0 0 1)": {"HSE06": -148, "DD-r²SCAN": -139, "r²SCAN": -182}}, "meV_per_%_of_strain_under_uniaxial_stress": {"[1 0 0]": {"HSE06": -14, "DD-r²SCAN": -13, "r²SCAN": -21}, "[1 1 0]": {"HSE06": -19, "DD-r²SCAN": -25, "r²SCAN": -34}, "[0 1 0]": {"HSE06": -43, "DD-r²SCAN": -42, "r²SCAN": -49}}}}], "levels": [{"transition": "(-2/-3)", "notes": ["In r²SCAN it lies outside the gap."], "above_the_valence_band_eV": {"HSE06": 5.08, "DD-r²SCAN": 5.57, "r²SCAN": 4.25}, "growth_of_its_distance_from_the_valence_band_meV_per_GPa": {"HSE06": 20, "DD-r²SCAN": 19, "r²SCAN": 17}, "growth_of_its_distance_from_the_conduction_band_meV_per_GPa": {"HSE06": -14, "DD-r²SCAN": -16, "r²SCAN": -15}}], "agreement_of_the_methods": "Each of the defect's volumes and slopes has 3 methods. Of the 13 that aren't close to zero, they differ on the sign of 1 (the volume of the charge -2 at the conduction band), and their range is a median 41% of the largest size. They agree on the order of the charges' volumes.", "series_in_HSE06": {"hydrostatic_pressure": {"volume_change_%": [-1.5, 0.0, 1.5], "pressure_GPa": [1.81, 0.0, -1.7], "band_gap_eV": [5.284, 5.28, 5.272], "charge_-2": {"change_in_formation_energy_meV": [19, 0, -58], "mean_distance_from_Zr_to_its_5_nearest_O_Å": [2.07, 2.069, 2.069], "mean_distance_from_an_empty_site_of_La_to_its_neighbours_Å": [2.867, 2.901, 2.937]}, "charge_-3": {"change_in_formation_energy_meV": [45, 0, -86], "mean_distance_from_Zr_to_its_5_nearest_O_Å": [2.066, 2.066, 2.067], "mean_distance_from_an_empty_site_of_La_to_its_neighbours_Å": [2.863, 2.898, 2.934]}, "(-2/-3)_above_the_valence_band_eV": [5.105, 5.079, 5.05]}, "biaxial_strain_on_(0 0 1)": {"strain_%": [-2.0, -1.0, 0.0, 1.0, 2.0], "stress_GPa": [-5.24, -2.52, 0.0, 2.3, 4.39], "volume_change_per_unit_strain": 0.79, "band_gap_eV": [5.377, 5.353, 5.28, 5.163, 5.05], "rise_of_the_valence_top_beyond_its_mean_slope_meV": [62, 15, 0, 29, 56], "charge_-2": {"change_in_formation_energy_meV": [-107, 3, 0, -145, -341], "mean_distance_from_Zr_to_its_5_nearest_O_Å": [2.069, 2.069, 2.069, 2.069, 2.069], "mean_distance_from_an_empty_site_of_La_to_its_neighbours_Å": [2.856, 2.878, 2.901, 2.925, 2.949]}, "charge_-3": {"change_in_formation_energy_meV": [17, 80, 0, -262, -568], "mean_distance_from_Zr_to_its_5_nearest_O_Å": [2.066, 2.066, 2.066, 2.067, 2.067], "mean_distance_from_an_empty_site_of_La_to_its_neighbours_Å": [2.851, 2.874, 2.898, 2.923, 2.948]}, "(-2/-3)_above_the_valence_band_eV": [5.203, 5.156, 5.079, 4.962, 4.852]}, "uniaxial_stress_along_[1 0 0]_unless_another_is_named": {"strain_%": [-1.0, 0.0, 1.0], "stress_GPa": [-0.83, 0.0, 0.81], "volume_change_per_unit_strain": 0.13, "band_gap_eV": [5.257, 5.28, 5.249], "rise_of_the_valence_top_beyond_its_mean_slope_meV": [35, 0, 14], "charge_-2": {"direction": ["[1 0 0]", null, "[0 1 0]"], "change_in_formation_energy_meV": [-81, 0, -60], "mean_distance_from_Zr_to_its_5_nearest_O_Å": [2.068, 2.069, 2.067], "mean_distance_from_an_empty_site_of_La_to_its_neighbours_Å": [2.896, 2.901, 2.903]}, "charge_-3": {"direction": ["[1 0 0]", null, "[0 1 0]"], "change_in_formation_energy_meV": [-103, 0, -98], "mean_distance_from_Zr_to_its_5_nearest_O_Å": [2.065, 2.066, 2.064], "mean_distance_from_an_empty_site_of_La_to_its_neighbours_Å": [2.893, 2.898, 2.899]}, "(-2/-3)_above_the_valence_band_eV": [5.057, 5.079, 5.041]}}, "run_times": ["HSE06 relaxation and search for lower states of the perfect supercell, in the DFT code (120 atoms): 48 s on one H200.", "HSE06 relaxation and search for lower states, in the DFT code, 2 runs (119 atoms): 31 to 36 s each on one H100.", "HSE06 relaxations and searches for lower states under strain of the perfect supercell, in the DFT code, 4 runs (120 atoms): 47 to 87 s each on one H200.", "HSE06 relaxations and searches for lower states under strain, in the DFT code, 2 runs (119 atoms): 189 to 202 s each on one H100.", "DD-r²SCAN relaxation and search for lower states of the perfect supercell, in the DFT code (120 atoms): 39 s on one H200.", "DD-r²SCAN relaxation and search for lower states, in the DFT code, 2 runs (119 atoms): 41 to 45 s each on one H100.", "r²SCAN relaxation and search for lower states of the perfect supercell, in the DFT code (120 atoms): 177 s on 8 vCPUs (AMD EPYC).", "r²SCAN relaxation and search for lower states, in the DFT code, 2 runs (119 atoms): 319 to 482 s each on 8 vCPUs (AMD EPYC 9755)."]}